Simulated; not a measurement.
{"series": "The wires of RhSi (B20) along [111]", "what_changes": "the diameter, and with it the cross-section's shape and any surplus element", "about": "These values are gathered from the members' own records, and the series may have further members that aren't given here. A pair of members is compared in the methods that have both. The methods disagree on it if two put it in opposite orders, each by more than any stated margin, and it's otherwise too close to tell if one is within that margin. Signs are counted likewise. A percentage is null where the mean size is within the margin. Agreement between methods doesn't show that they're right.", "quantities": [{"quantity": "the ballistic conductance per area along [111], in 1/(fΩ m²)", "methods_and_checks": [{"for": ["0.45 nm, of Rh5Si5", "0.64 nm, of Rh10Si10", "0.75 nm, of Rh14Si14"], "about": "Plane-wave DFT in VASP, for perfect, free-standing cuts through the crystal, relaxed in r²SCAN in their shortest repeat, and scaled to each other method's lattice. PBEsol+SOC has spin–orbit coupling. Sizes are nominal. The ballistic conductance counts the open channels at 300 K, and isn't a resistivity. It hasn't been checked against measurements."}, {"for": ["1.04 nm, of Rh27Si27", "1.30 nm, of Rh42Si42"], "about": "Plane-wave DFT in VASP, for perfect, free-standing cuts through the crystal, relaxed in r²SCAN in their shortest repeat, and scaled to each other method's lattice. Sizes are nominal. The ballistic conductance counts the open channels at 300 K, and isn't a resistivity. It hasn't been checked against measurements."}], "members": [{"member": "0.45 nm, of Rh5Si5", "note": "An atom moved by 1.8 Å from the ideal cut, so this has partly rebuilt itself, and may no longer have the named faces or the crystal's packing. In r²SCAN, PBEsol and RPBE the conductance changes by over half within 0.1 eV of the chemical potential, so a small error in the levels would move it much.", "r²SCAN": 0.545, "PBEsol": 0.626, "RPBE": 0.61, "PBEsol+SOC": 0.685}, {"member": "0.64 nm, of Rh10Si10", "note": "In r²SCAN, PBEsol, RPBE and PBEsol+SOC it has a gap, so only thermal carriers conduct, and their number is very unsure, as these functionals usually underestimate gaps. The work function is then counted from within that gap.", "r²SCAN": 0.0399, "PBEsol": 0.0854, "RPBE": 0.0796, "PBEsol+SOC": 0.0984}, {"member": "0.75 nm, of Rh14Si14", "note": "An atom moved by 0.6 Å from the ideal cut, so this has partly rebuilt itself, and may no longer have the named faces or the crystal's packing. In r²SCAN, PBEsol, RPBE and PBEsol+SOC it has a gap, so only thermal carriers conduct, and their number is very unsure, as these functionals usually underestimate gaps. The work function is then counted from within that gap.", "r²SCAN": 0.0224, "PBEsol": 0.0443, "RPBE": 0.0361, "PBEsol+SOC": 0.05}, {"member": "1.04 nm, of Rh27Si27", "note": "An atom moved by 1.2 Å from the ideal cut, so this has partly rebuilt itself, and may no longer have the named faces or the crystal's packing.", "r²SCAN": 0.0815, "PBEsol": 0.0878, "RPBE": 0.0874}, {"member": "1.30 nm, of Rh42Si42", "note": "An atom moved by 1.2 Å from the ideal cut, so this has partly rebuilt itself, and may no longer have the named faces or the crystal's packing.", "r²SCAN": 0.117, "PBEsol": 0.115, "RPBE": 0.122}], "agreement": {"margin": 0.003, "all methods": {"on_each_member's_sign": {"agree": 5, "disagree": 0}, "on_each_pair's_order": {"agree": 9, "disagree": 0, "too_close_to_tell": 1}}, "PBEsol against r²SCAN": {"on_each_member's_sign": {"agree": 5, "disagree": 0}, "on_each_pair's_order": {"agree": 9, "disagree": 0, "too_close_to_tell": 1}, "mean_difference": 0.0305, "mean_absolute_difference_as_percent_of_the_mean_size": 19.4, "mean_absolute_difference_in_changes_between_members_as_percent_of_their_mean_size": 18.3}, "RPBE against r²SCAN": {"on_each_member's_sign": {"agree": 5, "disagree": 0}, "on_each_pair's_order": {"agree": 10, "disagree": 0}, "mean_difference": 0.0259, "mean_absolute_difference_as_percent_of_the_mean_size": 16.0, "mean_absolute_difference_in_changes_between_members_as_percent_of_their_mean_size": 13.7}, "PBEsol+SOC against r²SCAN": {"on_each_member's_sign": {"agree": 3, "disagree": 0}, "on_each_pair's_order": {"agree": 3, "disagree": 0}, "mean_difference": 0.0754, "mean_absolute_difference_as_percent_of_the_mean_size": 37.2, "mean_absolute_difference_in_changes_between_members_as_percent_of_their_mean_size": 21.5}}}, {"quantity": "the excess energy over the bulk and any surplus element, for the nominal surface, in J/m²", "methods_and_checks": [{"for": ["0.45 nm, of Rh5Si5", "0.64 nm, of Rh10Si10", "0.75 nm, of Rh14Si14"], "about": "Plane-wave DFT in VASP, for perfect, free-standing cuts through the crystal, relaxed in r²SCAN in their shortest repeat, and scaled to each other method's lattice. PBEsol+SOC has spin–orbit coupling. Sizes are nominal. The ballistic conductance counts the open channels at 300 K, and isn't a resistivity. It hasn't been checked against measurements."}, {"for": ["1.04 nm, of Rh27Si27", "1.30 nm, of Rh42Si42"], "about": "Plane-wave DFT in VASP, for perfect, free-standing cuts through the crystal, relaxed in r²SCAN in their shortest repeat, and scaled to each other method's lattice. Sizes are nominal. The ballistic conductance counts the open channels at 300 K, and isn't a resistivity. It hasn't been checked against measurements."}], "members": [{"member": "0.45 nm, of Rh5Si5", "note": "An atom moved by 1.8 Å from the ideal cut, so this has partly rebuilt itself, and may no longer have the named faces or the crystal's packing. In r²SCAN, PBEsol and RPBE the conductance changes by over half within 0.1 eV of the chemical potential, so a small error in the levels would move it much.", "r²SCAN": 1.96, "PBEsol": 2.18, "RPBE": 1.57}, {"member": "0.64 nm, of Rh10Si10", "note": "In r²SCAN, PBEsol, RPBE and PBEsol+SOC it has a gap, so only thermal carriers conduct, and their number is very unsure, as these functionals usually underestimate gaps. The work function is then counted from within that gap.", "r²SCAN": 2.23, "PBEsol": 2.43, "RPBE": 1.82}, {"member": "0.75 nm, of Rh14Si14", "note": "An atom moved by 0.6 Å from the ideal cut, so this has partly rebuilt itself, and may no longer have the named faces or the crystal's packing. In r²SCAN, PBEsol, RPBE and PBEsol+SOC it has a gap, so only thermal carriers conduct, and their number is very unsure, as these functionals usually underestimate gaps. The work function is then counted from within that gap.", "r²SCAN": 2.1, "PBEsol": 2.32, "RPBE": 1.71}, {"member": "1.04 nm, of Rh27Si27", "note": "An atom moved by 1.2 Å from the ideal cut, so this has partly rebuilt itself, and may no longer have the named faces or the crystal's packing.", "r²SCAN": 2.03, "PBEsol": 2.24, "RPBE": 1.66}, {"member": "1.30 nm, of Rh42Si42", "note": "An atom moved by 1.2 Å from the ideal cut, so this has partly rebuilt itself, and may no longer have the named faces or the crystal's packing.", "r²SCAN": 2.03, "PBEsol": 2.24, "RPBE": 1.66}], "agreement": {"margin": 0.03, "all methods": {"on_each_member's_sign": {"agree": 5, "disagree": 0}, "on_each_pair's_order": {"agree": 9, "disagree": 0, "too_close_to_tell": 1}}, "PBEsol against r²SCAN": {"on_each_member's_sign": {"agree": 5, "disagree": 0}, "on_each_pair's_order": {"agree": 9, "disagree": 0, "too_close_to_tell": 1}, "mean_difference": 0.212, "mean_absolute_difference_as_percent_of_the_mean_size": 10.2, "mean_absolute_difference_in_changes_between_members_as_percent_of_their_mean_size": 8.2}, "RPBE against r²SCAN": {"on_each_member's_sign": {"agree": 5, "disagree": 0}, "on_each_pair's_order": {"agree": 9, "disagree": 0, "too_close_to_tell": 1}, "mean_difference": -0.386, "mean_absolute_difference_as_percent_of_the_mean_size": 18.6, "mean_absolute_difference_in_changes_between_members_as_percent_of_their_mean_size": 16.4}}}]}